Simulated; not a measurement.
{"material": "P6₃/mmc MoTe₂(0001) on Fm-3m ZrO₂(111)", "family": "junctions of semiconductors and insulators", "design": {"substrate": "ZrO2 Fm-3m", "film": "MoTe2", "fit": 1}, "method": "One abrupt interface between two stoichiometric slabs in vacuum, at 0 K, with the film strained to the substrate. Indices are on the axes of each space group's standard setting. Each crystal was relaxed beforehand in r²SCAN+rVV10 in VASP. The learned potential PET-MAD ranked its faces and endings, and with D3 chose the arrangement, and but for magnetic metals and some other magnets set the film's thinning and inner displacements and each slab's far face, which DFT holds as they are. r²SCAN+rVV10 in our DFT code (PAW, 480 eV, dipole correction) relaxed up to 6 Å on each side of the interface, and the same atoms of each slab alone, for up to three pairs of endings. The values are those of the pair with the highest work of separation less the cost of its two cuts, which is the potential's less what the bare slabs gain in DFT. Band edges are those of the unstrained bulk crystals in HSE06, plus any spin–orbit shift from r²SCAN in VASP, lined up by the atoms' potentials in each slab's middle, and followed to the interface along any field there.", "check_against_measurements": {"summary": "The valence offsets were compared with published measurements on 103 pairs, whatever face was measured, and the conduction offsets on 40, many of them derived from measured gaps. They were 0.91 and 0.93 eV off (root mean square). Half of the valence offsets were within 0.38 eV, but 19 missed by over 1 eV, and the worst by 3.9 eV. Sorted afterwards, those with a face that is said to be made neutral by a partly filled plane, or with a warning of a field, did no better than predicting no change, and those with a gap of over 6 eV were about 1.2 eV off. The work and the dipole are unchecked. About a fifth of the library was added after this comparison: most of its magnets, ordered alloys and semimetals, every crystal of over 24 atoms, and those with Pr, Nd or a noble gas.", "properties": {"valence offset": {"bar": "missed, with a mean error in a change of 0.92 eV, against a bar of 0.35 and 1.76 for predicting no change", "least_change_taken_as_resolved": "0.95 eV"}, "conduction offset": {"bar": "missed, with a mean error in a change of 0.70 eV, against a bar of 0.35 and 1.42 for predicting no change", "least_change_taken_as_resolved": "0.95 eV"}}}, "known_limit": "Our DFT code often warns that a k-mesh, which is shifted off Γ, lacks the crystal's symmetry. For 107 bulk crystals with that warning, the HSE06 gaps were within 0.1 eV of VASP's. Its effect on the slabs is untested.", "warnings": ["Nothing tests how far the two crystals would react in time, or whether this interface could be grown. Other faces, endings or oxygen contents can give very different values."], "substrate": {"formula": "ZrO2", "space_group": "Fm-3m", "lattice_lengths_A": [5.081, 5.081, 5.081], "face": "(111)", "cells_in_the_ending": 1, "outer_planes_before_relaxing": "O, Zr at 0.7 Å, O at 1.5 Å, O at 2.9 Å", "on_the_relaxed_bare_face": "each element's outermost atom lies at a depth of 0.0 Å for O and 0.8 Å for Zr", "hse06_gap_eV": 5.0, "r2scan_rvv10_gap_without_spin_orbit_coupling_eV": 3.89, "spin_orbit_coupling_included": true, "bare_ionisation_energy_eV": 7.88, "bare_electron_affinity_eV": 2.89}, "film": {"formula": "MoTe2", "space_group": "P6_3/mmc", "lattice_lengths_A": [3.546, 3.546, 14.239], "face": "(0001)", "cells_in_the_ending": 1, "outer_planes_before_relaxing": "Te, Mo at 1.8 Å", "on_the_relaxed_bare_face": "each element's outermost atom lies at a depth of 0.0 Å for Te and 1.8 Å for Mo", "note": "The lattice lengths are the unstrained crystal's, and the bare levels the strained film's.", "hse06_gap_eV": 1.21, "r2scan_rvv10_gap_without_spin_orbit_coupling_eV": 0.9, "spin_orbit_coupling_included": true, "bare_ionisation_energy_eV": 5.18, "bare_electron_affinity_eV": 3.97}, "fit": "1 cell of MoTe₂(0001) on 1 of ZrO₂(111), with [2-1-10] along [10-1], in 11.2 Å² and 33 atoms; the film is strained by +1.3% and +1.3% in the plane and −0.9% along its normal", "values": {"valence_offset_eV": 2.21, "conduction_offset_eV": -1.58, "work_of_separation_J_per_m2": 0.5, "shortest_distance_across_A": 3.43, "interface_dipole_eV": -0.49, "alignment": "straddling (type I), with the lower conduction edge in MoTe₂ and the higher valence edge in MoTe₂"}, "standard_errors": {}, "definitions": {"valence_offset_eV": "The film's valence edge less the substrate's.", "conduction_offset_eV": "The film's conduction edge less the substrate's.", "work_of_separation_J_per_m2": "The energy to part the interface into two relaxed slabs, with the film still strained.", "shortest_distance_across_A": "The shortest distance between an atom of the substrate and one of the film.", "interface_dipole_eV": "How far joining raises the film's levels against the substrate's, from where a common vacuum level puts them."}, "search": ["the learned potential PET-MAD, with D3's dispersion, relaxed 32 placings, and has a work of separation of 0.63 J/m² for this one", "ZrO₂ ends, before relaxing and in one cell of its face, in O, Zr at 0.7 Å, O at 1.5 Å, O at 2.9 Å", "MoTe₂ ends, before relaxing and in one cell of its face, in Te, Mo at 1.8 Å"], "other_endings": [], "bonding": "shortest distance across 3.43 Å (Te–O, the film's atom first); contacts within 1.17 times their covalent radii and 0.7 Å of both atoms' shortest: Te–Zr 8.9 per nm² at 3.51 Å", "structure": {"cell_A": [[3.593, 0.0, 0.0], [-1.796, 3.111, 0.0], [0.0, 0.0, 60.48]], "symbols": "O Zr O O Zr O O Zr O O Zr O O Zr O O Zr O O Zr O Te Mo Te Te Mo Te Te Mo Te Te Mo Te", "substrate_atoms": 21, "positions_from_the_learned_potential_A": [[0.0, 2.07, 7.01], [1.79, 3.1, 7.8], [1.8, 1.04, 8.54], [1.8, 3.11, 9.95], [1.79, 1.03, 10.7], [0.0, 2.07, 11.43], [1.8, 1.04, 12.9], [0.0, 2.07, 13.63], [-0.0, 0.0, 14.36], [0.0, 2.07, 15.83], [-0.0, 0.0, 16.56], [1.8, 1.04, 17.3], [-0.0, 0.0, 18.76], [1.8, 1.04, 19.5], [0.0, 2.07, 20.23], [1.8, 1.04, 21.71], [-0.01, 2.07, 22.42], [0.0, 0.0, 23.17], [0.0, 2.08, 24.59], [1.79, 3.11, 25.31], [1.8, 1.04, 26.12], [-0.01, 2.09, 53.47], [3.58, 0.01, 51.69], [-0.01, 2.09, 49.92], [3.58, 0.01, 46.5], [-0.01, 2.09, 44.72], [3.58, 0.01, 42.94], [-0.01, 2.08, 39.44], [3.58, 0.01, 37.66], [-0.01, 2.08, 35.88], [-0.0, 0.0, 32.4], [-0.0, 2.08, 30.62], [3.59, 0.0, 28.85]], "relaxed_positions_A": [[0.0, 2.07, 7.01], [1.79, 3.1, 7.8], [1.8, 1.04, 8.54], [1.8, 3.11, 9.95], [1.79, 1.03, 10.7], [0.0, 2.07, 11.43], [1.8, 1.04, 12.9], [0.0, 2.07, 13.63], [0.0, 0.0, 14.36], [0.0, 2.07, 15.83], [0.0, 0.0, 16.56], [1.8, 1.04, 17.3], [0.0, 0.0, 18.76], [1.8, 1.04, 19.5], [0.0, 2.07, 20.23], [1.8, 1.04, 21.71], [-0.0, 2.07, 22.44], [-0.0, 0.0, 23.18], [-0.0, 2.07, 24.59], [1.8, 3.11, 25.33], [1.8, 1.04, 26.1], [-0.01, 2.08, 53.45], [3.58, 0.01, 51.68], [-0.01, 2.08, 49.9], [3.59, 0.01, 46.49], [-0.0, 2.08, 44.7], [3.59, 0.01, 42.92], [-0.0, 2.08, 39.43], [3.59, 0.01, 37.65], [-0.0, 2.08, 35.86], [-0.0, 0.0, 32.38], [-0.0, 2.08, 30.6], [3.59, 0.0, 28.83]], "largest_force_eV_per_A": 0.007}, "run_times": ["structure search with the learned potential PET-MAD and D3 (33 atoms): 117 s on 16 vCPUs (AMD EPYC).", "r²SCAN+rVV10 potentials and edges of a bulk crystal in our DFT code, 2 runs (3 to 6 atoms): 3 to 4 s each on 16 vCPUs (AMD EPYC).", "HSE06 band edges of a bulk crystal in our DFT code, 2 runs (3 to 6 atoms): 7 to 31 s each on 16 vCPUs (Intel Xeon).", "r²SCAN+rVV10 relaxation of a slab in our DFT code, 3 runs (12 to 33 atoms): 15 to 121 s each on 16 vCPUs (AMD EPYC).", "r²SCAN+rVV10 single point of a slab in our DFT code, 3 runs (12 to 33 atoms): 11 to 93 s each on 16 vCPUs (AMD EPYC, Intel Xeon)."]}